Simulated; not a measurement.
{"molecule": "Pt(CO)2(N2)", "what": "How dicarbonyl(dinitrogen)platinum ionises, takes up an electron and breaks into ions, in the gas", "formula": "C2N2O2Pt", "ligands": {"CO": "carbonyl", "N2": "dinitrogen"}, "about": "Each species is calculated as one molecule in vacuum, in its lowest form found. Molecules are chosen to fill series, and some have never been made.", "method": {"program": "PySCF 2.15.1, with density fitting. Our own code converges most of its orbitals, by direct minimisation, moves the atoms, and does some of its sums in a faster order.", "structures": "Relaxed in ωB97X-D3(BJ) and def2-TZVP (def2-SVP on C and H past 12 atoms), with core potentials beyond Kr, and with diffuse s and p functions for an anion. Differences of its forces gave the harmonic vibrations. Hirshfeld's charges and spins rest on spherical, spin-restricted Hartree–Fock atoms in their ground configurations, with fractional fillings.", "search": "A neutral's shapes, conformers and spins were searched with the learned potential OrbMol-v2, and then with DFT. Each ion was relaxed in its likely spins, first in def2-SVP, from the neutral's structure, from forms that the potential proposed and, with up to 8 atoms, from stretched and bent ones. It's the lowest form that any start reached, even if its bonds changed. Other isomers weren't searched for, and may lie lower."}, "no_result": "No intact minimum of Pt(CO)2(N2) was found: in ωB97X-D3(BJ) it relaxed to a form with a broken Pt–N bond (3.50 Å).", "run_times": ["ωB97X-D3(BJ) relaxations of a neutral species, in PySCF (7 atoms): 253 s on 8 vCPUs (AMD EPYC).", "search over shapes, conformers and spins, with the learned potential OrbMol-v2 (5 atoms): 17 s on 4 vCPUs (AMD EPYC).", "ωB97X-D3(BJ) relaxations of a neutral species, with its vibrations, and its single points in four functionals and with spin–orbit coupling, and its ions at that structure, its Hartree–Fock orbitals and its dipole in small fields, in PySCF, 4 runs (2 to 5 atoms): 21 to 701 s each on 4 vCPUs (AMD EPYC).", "CCSD(T) in a quadruple-zeta basis, in PySCF, 12 runs (5 atoms): 146 to 901 s each on 16 vCPUs (AMD EPYC, Intel Xeon).", "search over the ions' shapes, conformers and spins, with the learned potential OrbMol-v2, 2 runs (5 atoms): 21 to 22 s each on 4 vCPUs (AMD EPYC).", "ωB97X-D3(BJ) relaxations of a cation, with its vibrations, and its single points in four functionals and with spin–orbit coupling, in PySCF, 4 runs (2 to 5 atoms): 26 to 555 s each on 4 vCPUs (AMD EPYC, Intel Xeon).", "ωB97X-D3(BJ) relaxations of an anion, with its vibrations, and its single points in four functionals and with spin–orbit coupling, in PySCF, 2 runs (5 atoms): 632 to 652 s each on 4 vCPUs (AMD EPYC, Intel Xeon).", "CCSD(T) in a quadruple-zeta basis, in PySCF, 4 runs (2 atoms): 7 to 13 s each on 4 vCPUs (AMD EPYC).", "ωB97X-D3(BJ) relaxations of an anion, in PySCF, 2 runs (2 atoms): 14 s each on 4 vCPUs (AMD EPYC)."]}